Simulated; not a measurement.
{"formula": "Lu3BiSn4O14", "space_group": "R-3m", "property": "band gap", "method": {"name": "HSE06, without phonons or spin–orbit coupling, but for the values that name the coupling", "program": "dft", "known_error": "In our tests on crystals other than halides to which it gave 4 to 6 eV, HSE06 missed 14 measured band gaps by 0.4 eV on average, nearly always too narrow, and 28 edges of absorption by as much, either way."}, "notes": ["HSE06's band edges were sought on its k-mesh, at points where the ground state's bands lie at or near their edges, and where its own levels pointed to a narrower gap. So a place that symmetry doesn't fix is usually taken from those bands, and is only rough.", "The change that spin–orbit coupling makes to the gap is from HSE06 made self-consistent with it.", "Coordinates of k are in the reciprocal axes of the conventional cell."], "structure": {"cell": {"a": 7.355, "c": 17.91}, "sites": [["Lu", "9d", 0.5, 0, 0.5], ["Bi", "3a", 0, 0, 0], ["Sn", "3b", 0, 0, 0.5], ["Sn", "9e", 0.5, 0, 0], ["O", "6c", 0, 0, 0.1311], ["O", "18h", 0.1393, 0.8607, 0.6983], ["O", "18h", 0.1417, 0.8583, 0.4461]], "relaxed_in": "r²SCAN", "starting_structure": "a guess, made by putting other elements into another crystal's structure, and relaxing or resizing it with learned potentials"}, "values": {"band_gap_eV": 4.41, "gap_type": "indirect", "valence_top_at": "near k = (0.16, 0.16, 1.5)", "conduction_bottom_at": "Γ", "least_direct_gap_eV": 4.72, "least_direct_gap_at": "Γ", "band_gap_with_spin_orbit_eV": 4.37, "least_direct_gap_with_spin_orbit_eV": 4.63}, "ground_state": {"method": "r²SCAN", "program": "dft", "energy_above_hull_meV_per_atom": 7, "band_gap_eV": 3.58, "band_gap_with_spin_orbit_eV": 3.54, "magnetic_order": "none"}, "run_times": {"this_property": ["HSE06 single point with band energies, 2 runs (22 atoms): 34 s (16 k-points, bands at 2 k-points) and 37 s (3×3×3 k-mesh, bands at 4 k-points) on 16 vCPUs (Intel Xeon).", "HSE06+SOC single point with band energies (22 atoms, 16 k-points, bands at 2 k-points): 3.7 min on 32 vCPUs (Intel Xeon).", "Together these used 2.3 vCPU-hours."]}}